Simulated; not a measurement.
{"series": "Wet etching by HF₂⁻, with 3 further water molecules: Si–OSiH₃, with OSiH₃ or CH₃ on the centre", "what_changes": "the number of CH₃ groups on the centre", "about": "These values are gathered from the members' own records, and the series may have further members that aren't given here. A pair of members is compared in the methods that have both. The methods disagree on it if two put it in opposite orders, each by more than any stated margin, and it's otherwise too close to tell if one is within that margin. Signs are counted likewise. A percentage is null where the mean size is within the margin. Agreement between methods doesn't show that they're right.", "quantities": [{"quantity": "the free-energy barrier at 25 °C, in kJ/mol, as the largest rise from the separate reactants, their complex or an intermediate", "methods_and_checks": ["Each cluster is a free molecule, whose name gives the bond that breaks after a dash, or as atoms 1 and 2 of its SMILES, and one step's rate isn't a film's etch rate. The functionals' values are def2-TZVPD single points by PySCF 2.15.1, in SMD water unless another continuum is named, on B3LYP-D4's structures, which a learned potential proposed, and with B3LYP-D4's vibrations. Any CCSD(T) is Psi4 1.11's DLPNO, with MP2's correction to the basis limit and ωB97M-V's solvation. The separate reactants are the cluster alone, and the etchant with its waters, each at 1 mol/L but for water, which is pure. Every method's barrier is along the path whose top is the lowest found by ωB97M-V, though it may start from a minimum beside that path, and every method's highest free energy is on that same path, which needn't be the lowest by the other methods. These calculations missed their check against measurements. ωB97M-V's barriers are 13 kJ/mol (17%) off on average for molecules in water, and order 49 of 53 clearly different pairs rightly, but its differences are about as far off as the measured ones are large. Against films' etch rates it's 27 kJ/mol (30%) off for Si, Ge and their compounds, and 44 (54%) too low for metals' oxides. It orders only 24 of 35 clear pairs of films rightly, and wrongly makes nitride faster than silica in dilute HF, and Ge slower than Si in H₂O₂."], "members": [{"member": "Si(OSiH₃)₃–OSiH₃", "note": "Associative. Its record lists a doubt.", "ωB97M-V": 63.9, "PBE0-D3(BJ)": 71.3, "r²SCAN-D4": 61.8, "LC-ωPBE-D3(BJ)": 72.2, "ωB97M-V in C-PCM": 68.6}, {"member": "Si(OSiH₃)₂(CH₃)–OSiH₃", "note": "Associative.", "ωB97M-V": 71.3, "PBE0-D3(BJ)": 78.6, "r²SCAN-D4": 67.7, "LC-ωPBE-D3(BJ)": 81.6, "CCSD(T)": 83.3, "ωB97M-V in C-PCM": 70.1}, {"member": "Si(OSiH₃)(CH₃)₂–OSiH₃", "note": "Associative.", "ωB97M-V": 89.3, "PBE0-D3(BJ)": 93.3, "r²SCAN-D4": 81.9, "LC-ωPBE-D3(BJ)": 97.8, "ωB97M-V in C-PCM": 90.1}, {"member": "Si(CH₃)₃–OSiH₃", "note": "Associative.", "ωB97M-V": 91.5, "PBE0-D3(BJ)": 100.3, "r²SCAN-D4": 91.6, "LC-ωPBE-D3(BJ)": 101.0, "CCSD(T)": 100.2, "ωB97M-V in C-PCM": 97.1}], "agreement": {"margin": 4.0, "all methods": {"on_each_member's_sign": {"agree": 4, "disagree": 0}, "on_each_pair's_order": {"agree": 4, "disagree": 0, "too_close_to_tell": 2}}, "PBE0-D3(BJ) against ωB97M-V": {"on_each_member's_sign": {"agree": 4, "disagree": 0}, "on_each_pair's_order": {"agree": 5, "disagree": 0, "too_close_to_tell": 1}, "mean_difference": 6.87, "mean_absolute_difference_as_percent_of_the_mean_size": 8.7, "mean_absolute_difference_in_changes_between_members_as_percent_of_their_mean_size": 14.4}, "r²SCAN-D4 against ωB97M-V": {"on_each_member's_sign": {"agree": 4, "disagree": 0}, "on_each_pair's_order": {"agree": 5, "disagree": 0, "too_close_to_tell": 1}, "mean_difference": -3.25, "mean_absolute_difference_as_percent_of_the_mean_size": 4.2, "mean_absolute_difference_in_changes_between_members_as_percent_of_their_mean_size": 23.8}, "LC-ωPBE-D3(BJ) against ωB97M-V": {"on_each_member's_sign": {"agree": 4, "disagree": 0}, "on_each_pair's_order": {"agree": 5, "disagree": 0, "too_close_to_tell": 1}, "mean_difference": 9.15, "mean_absolute_difference_as_percent_of_the_mean_size": 11.6, "mean_absolute_difference_in_changes_between_members_as_percent_of_their_mean_size": 6.9}, "ωB97M-V in C-PCM against ωB97M-V": {"on_each_member's_sign": {"agree": 4, "disagree": 0}, "on_each_pair's_order": {"agree": 4, "disagree": 0, "too_close_to_tell": 2}, "mean_difference": 2.47, "mean_absolute_difference_as_percent_of_the_mean_size": 3.9, "mean_absolute_difference_in_changes_between_members_as_percent_of_their_mean_size": 24.1}, "CCSD(T) against ωB97M-V": {"on_each_member's_sign": {"agree": 2, "disagree": 0}, "on_each_pair's_order": {"agree": 1, "disagree": 0}, "mean_difference": 10.4, "mean_absolute_difference_as_percent_of_the_mean_size": 12.7, "mean_absolute_difference_in_changes_between_members_as_percent_of_their_mean_size": 16.3}}}, {"quantity": "the path's highest free energy above the separate reactants at 25 °C, in kJ/mol", "methods_and_checks": ["Each cluster is a free molecule, whose name gives the bond that breaks after a dash, or as atoms 1 and 2 of its SMILES, and one step's rate isn't a film's etch rate. The functionals' values are def2-TZVPD single points by PySCF 2.15.1, in SMD water unless another continuum is named, on B3LYP-D4's structures, which a learned potential proposed, and with B3LYP-D4's vibrations. Any CCSD(T) is Psi4 1.11's DLPNO, with MP2's correction to the basis limit and ωB97M-V's solvation. The separate reactants are the cluster alone, and the etchant with its waters, each at 1 mol/L but for water, which is pure. Every method's barrier is along the path whose top is the lowest found by ωB97M-V, though it may start from a minimum beside that path, and every method's highest free energy is on that same path, which needn't be the lowest by the other methods. These calculations missed their check against measurements. ωB97M-V's barriers are 13 kJ/mol (17%) off on average for molecules in water, and order 49 of 53 clearly different pairs rightly, but its differences are about as far off as the measured ones are large. Against films' etch rates it's 27 kJ/mol (30%) off for Si, Ge and their compounds, and 44 (54%) too low for metals' oxides. It orders only 24 of 35 clear pairs of films rightly, and wrongly makes nitride faster than silica in dilute HF, and Ge slower than Si in H₂O₂."], "members": [{"member": "Si(OSiH₃)₃–OSiH₃", "ωB97M-V": 63.9, "PBE0-D3(BJ)": 71.3, "r²SCAN-D4": 61.8, "LC-ωPBE-D3(BJ)": 72.2, "ωB97M-V in C-PCM": 68.6}, {"member": "Si(OSiH₃)₂(CH₃)–OSiH₃", "ωB97M-V": 71.3, "PBE0-D3(BJ)": 78.6, "r²SCAN-D4": 67.7, "LC-ωPBE-D3(BJ)": 81.6, "CCSD(T)": 83.3, "ωB97M-V in C-PCM": 70.1}, {"member": "Si(OSiH₃)(CH₃)₂–OSiH₃", "ωB97M-V": 89.3, "PBE0-D3(BJ)": 93.3, "r²SCAN-D4": 81.9, "LC-ωPBE-D3(BJ)": 97.8, "ωB97M-V in C-PCM": 90.1}, {"member": "Si(CH₃)₃–OSiH₃", "ωB97M-V": 91.5, "PBE0-D3(BJ)": 100.3, "r²SCAN-D4": 91.6, "LC-ωPBE-D3(BJ)": 101.0, "CCSD(T)": 100.2, "ωB97M-V in C-PCM": 97.1}], "agreement": {"margin": 4.0, "all methods": {"on_each_member's_sign": {"agree": 4, "disagree": 0}, "on_each_pair's_order": {"agree": 4, "disagree": 0, "too_close_to_tell": 2}}, "PBE0-D3(BJ) against ωB97M-V": {"on_each_member's_sign": {"agree": 4, "disagree": 0}, "on_each_pair's_order": {"agree": 5, "disagree": 0, "too_close_to_tell": 1}, "mean_difference": 6.87, "mean_absolute_difference_as_percent_of_the_mean_size": 8.7, "mean_absolute_difference_in_changes_between_members_as_percent_of_their_mean_size": 14.4}, "r²SCAN-D4 against ωB97M-V": {"on_each_member's_sign": {"agree": 4, "disagree": 0}, "on_each_pair's_order": {"agree": 5, "disagree": 0, "too_close_to_tell": 1}, "mean_difference": -3.25, "mean_absolute_difference_as_percent_of_the_mean_size": 4.2, "mean_absolute_difference_in_changes_between_members_as_percent_of_their_mean_size": 23.8}, "LC-ωPBE-D3(BJ) against ωB97M-V": {"on_each_member's_sign": {"agree": 4, "disagree": 0}, "on_each_pair's_order": {"agree": 5, "disagree": 0, "too_close_to_tell": 1}, "mean_difference": 9.15, "mean_absolute_difference_as_percent_of_the_mean_size": 11.6, "mean_absolute_difference_in_changes_between_members_as_percent_of_their_mean_size": 6.9}, "ωB97M-V in C-PCM against ωB97M-V": {"on_each_member's_sign": {"agree": 4, "disagree": 0}, "on_each_pair's_order": {"agree": 4, "disagree": 0, "too_close_to_tell": 2}, "mean_difference": 2.47, "mean_absolute_difference_as_percent_of_the_mean_size": 3.9, "mean_absolute_difference_in_changes_between_members_as_percent_of_their_mean_size": 24.1}, "CCSD(T) against ωB97M-V": {"on_each_member's_sign": {"agree": 2, "disagree": 0}, "on_each_pair's_order": {"agree": 1, "disagree": 0}, "mean_difference": 10.4, "mean_absolute_difference_as_percent_of_the_mean_size": 12.7, "mean_absolute_difference_in_changes_between_members_as_percent_of_their_mean_size": 16.3}}}]}